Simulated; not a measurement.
{"material": "Fm-3m CaS(100) on R-3m Ba₃As₂O₈(01-12)", "family": "junctions of semiconductors and insulators", "design": {"substrate": "Ba3As2O8", "film": "CaS", "fit": 1}, "method": "One abrupt interface between two stoichiometric slabs in vacuum, at 0 K, with the film strained to the substrate. Indices are on the axes of each space group's standard setting. Each crystal was relaxed beforehand in r²SCAN+rVV10 in VASP. The learned potential PET-MAD ranked its faces and endings, and with D3 chose the arrangement, and but for magnetic metals and some other magnets set the film's thinning and inner displacements and each slab's far face, which DFT holds as they are. r²SCAN+rVV10 in our DFT code (PAW, 480 eV, dipole correction) relaxed up to 6 Å on each side of the interface, and the same atoms of each slab alone, for up to three pairs of endings. The values are those of the pair with the highest work of separation less the cost of its two cuts, which is the potential's less what the bare slabs gain in DFT. Band edges are those of the unstrained bulk crystals in HSE06, plus any spin–orbit shift from r²SCAN in VASP, lined up by the atoms' potentials in each slab's middle, and followed to the interface along any field there.", "check_against_measurements": {"summary": "The valence offsets were compared with published measurements on 103 pairs, whatever face was measured, and the conduction offsets on 40, many of them derived from measured gaps. They were 0.91 and 0.93 eV off (root mean square). Half of the valence offsets were within 0.38 eV, but 19 missed by over 1 eV, and the worst by 3.9 eV. Sorted afterwards, those with a face that is said to be made neutral by a partly filled plane, or with a warning of a field, did no better than predicting no change, and those with a gap of over 6 eV were about 1.2 eV off. The work and the dipole are unchecked. About a fifth of the library was added after this comparison: most of its magnets, ordered alloys and semimetals, every crystal of over 24 atoms, and those with Pr, Nd or a noble gas.", "properties": {"valence offset": {"bar": "missed, with a mean error in a change of 0.92 eV, against a bar of 0.35 and 1.76 for predicting no change", "least_change_taken_as_resolved": "0.95 eV"}, "conduction offset": {"bar": "missed, with a mean error in a change of 0.70 eV, against a bar of 0.35 and 1.42 for predicting no change", "least_change_taken_as_resolved": "0.95 eV"}}}, "known_limit": "Our DFT code often warns that a k-mesh, which is shifted off Γ, lacks the crystal's symmetry. For 107 bulk crystals with that warning, the HSE06 gaps were within 0.1 eV of VASP's. Its effect on the slabs is untested.", "warnings": ["Nothing tests how far the two crystals would react in time, or whether this interface could be grown. Other faces, endings or oxygen contents can give very different values."], "substrate": {"formula": "Ba3As2O8", "space_group": "R-3m", "lattice_lengths_A": [5.752, 5.752, 21.204], "face": "(01-12)", "cells_in_the_ending": 1, "outer_planes_before_relaxing": "BaO, O at 0.5 Å, As at 1.2 Å, BaO₄ at 2.0 Å", "on_the_relaxed_bare_face": "each element's outermost atom lies at a depth of 0.0 Å for O, 0.5 Å for Ba and 1.2 Å for As", "hse06_gap_eV": 6.27, "r2scan_rvv10_gap_without_spin_orbit_coupling_eV": 5.1, "spin_orbit_coupling_included": true, "bare_ionisation_energy_eV": 6.98, "bare_electron_affinity_eV": 0.71}, "film": {"formula": "CaS", "space_group": "Fm-3m", "lattice_lengths_A": [5.684, 5.684, 5.684], "face": "(100)", "cells_in_the_ending": 1, "outer_planes_before_relaxing": "CaS, CaS at 2.8 Å", "on_the_relaxed_bare_face": "each element's outermost atom lies at a depth of 0.0 Å for S and 0.1 Å for Ca", "note": "The lattice lengths are the unstrained crystal's, and the bare levels the strained film's.", "hse06_gap_eV": 3.4, "r2scan_rvv10_gap_without_spin_orbit_coupling_eV": 2.75, "spin_orbit_coupling_included": false, "bare_ionisation_energy_eV": 5.29, "bare_electron_affinity_eV": 1.9}, "fit": "6 cells of CaS(100) on 2 of Ba₃As₂O₈(01-12), with [011] along [01-1-1], in 89.8 Å² and 188 atoms; the film is strained by −2.9% and −4.6% in the plane and +1.3% along its normal", "values": {"valence_offset_eV": 2.89, "conduction_offset_eV": 0.02, "work_of_separation_J_per_m2": 0.68, "shortest_distance_across_A": 2.36, "interface_dipole_eV": 1.2, "alignment": "between types I and II, as the two conduction edges are nearly level"}, "standard_errors": {}, "definitions": {"valence_offset_eV": "The film's valence edge less the substrate's.", "conduction_offset_eV": "The film's conduction edge less the substrate's.", "work_of_separation_J_per_m2": "The energy to part the interface into two relaxed slabs, with the film still strained.", "shortest_distance_across_A": "The shortest distance between an atom of the substrate and one of the film.", "interface_dipole_eV": "How far joining raises the film's levels against the substrate's, from where a common vacuum level puts them."}, "search": ["the learned potential PET-MAD, with D3's dispersion, relaxed 32 placings, and has a work of separation of 0.78 J/m² for this one", "Ba₃As₂O₈ ends, before relaxing and in one cell of its face, in BaO, O at 0.5 Å, As at 1.2 Å, BaO₄ at 2.0 Å", "CaS ends, before relaxing and in one cell of its face, in CaS, CaS at 2.8 Å"], "other_endings": [], "bonding": "shortest distance across 2.36 Å (Ca–O, the film's atom first); contacts within 1.17 times their covalent radii and 0.7 Å of both atoms' shortest: Ca–O 4.5 per nm² at 2.36–2.38 Å, S–Ba 4.5 per nm² at 3.11–3.71 Å, Ca–Ba 1.1 per nm² at 3.22 Å", "structure": {"cell_A": [[0.0, 7.809, 0.0], [-11.504, 0.0, 0.0], [0.0, 0.0, 51.2]], "symbols": "O Ba O As O O Ba O O As O Ba O O Ba O As O O Ba O O As O Ba O O Ba O As O O Ba O O As O Ba O O Ba O As O O Ba O O As O Ba O O Ba O As O O Ba O O As O Ba O O Ba O As O O Ba O O As O Ba O O Ba O As O O Ba O O As O Ba O O Ba O As O O Ba O O As O Ba O Ca S Ca S Ca S Ca S Ca S Ca S Ca S Ca S Ca S Ca S Ca S Ca S Ca S Ca S Ca S Ca S Ca S Ca S Ca S Ca S Ca S Ca S Ca S Ca S Ca S Ca S Ca S Ca S Ca S Ca S Ca S Ca S Ca S Ca S Ca S Ca S Ca S Ca S Ca S Ca S Ca S Ca S", "substrate_atoms": 104, "positions_from_the_learned_potential_A": [[-5.76, 6.04, 6.86], [-2.88, 5.35, 7.38], [-5.76, 1.01, 7.64], [-5.76, 7.21, 8.08], [-4.3, 3.78, 8.94], [-1.45, 3.78, 8.94], [-2.87, 1.48, 9.1], [-1.41, 6.94, 9.06], [-4.35, 6.94, 9.06], [-5.75, 3.59, 9.81], [-11.5, 2.08, 10.59], [-2.87, 5.32, 10.93], [-5.75, 4.79, 11.03], [-2.88, 0.26, 11.48], [-5.75, 7.52, 11.61], [-2.88, 2.97, 11.97], [-2.88, 1.45, 12.69], [-1.49, 5.88, 13.39], [-4.26, 5.88, 13.39], [-5.75, 3.57, 13.53], [-4.26, 1.27, 13.66], [-1.49, 1.27, 13.66], [-2.88, 5.69, 14.36], [-2.88, 4.16, 15.08], [-5.75, 7.44, 15.38], [-2.88, 6.9, 15.57], [-5.75, 2.36, 15.99], [-2.88, 1.83, 16.18], [-5.75, 5.1, 16.48], [-5.75, 3.57, 17.2], [-4.36, 0.19, 17.9], [-1.39, 0.19, 17.9], [-2.88, 5.69, 18.03], [-1.39, 3.39, 18.17], [-4.36, 3.39, 18.17], [-5.75, 0.0, 18.87], [-11.5, 6.29, 19.58], [-2.84, 1.73, 19.93], [-5.76, 1.21, 20.08], [-2.94, 4.48, 20.51], [-5.75, 3.93, 20.61], [-3.05, 7.21, 21.07], [-2.92, 5.66, 21.74], [-1.52, 2.29, 22.37], [-4.25, 2.07, 22.83], [-5.76, 7.68, 22.36], [-4.33, 5.39, 22.65], [-1.44, 5.52, 22.54], [-2.71, 2.03, 23.58], [-2.33, 0.53, 24.27], [-0.02, 3.99, 24.1], [-2.62, 3.33, 24.66], [-0.0, 6.04, 6.86], [-8.63, 5.35, 7.38], [-0.01, 1.01, 7.64], [-0.0, 7.21, 8.08], [-10.06, 3.78, 8.94], [-7.2, 3.78, 8.94], [-8.63, 1.48, 9.1], [-7.16, 6.94, 9.06], [-10.1, 6.94, 9.06], [-0.0, 3.59, 9.81], [-5.75, 2.08, 10.59], [-8.63, 5.32, 10.93], [-0.0, 4.79, 11.03], [-8.63, 0.26, 11.48], [-11.5, 7.52, 11.61], [-8.63, 2.97, 11.97], [-8.63, 1.45, 12.69], [-7.24, 5.88, 13.39], [-10.02, 5.88, 13.39], [-11.5, 3.57, 13.53], [-10.02, 1.27, 13.66], [-7.24, 1.27, 13.66], [-8.63, 5.69, 14.36], [-8.63, 4.16, 15.08], [-11.5, 7.44, 15.38], [-8.63, 6.9, 15.57], [-11.5, 2.36, 15.99], [-8.63, 1.83, 16.18], [-11.5, 5.1, 16.48], [-11.5, 3.57, 17.2], [-10.12, 0.19, 17.9], [-7.14, 0.19, 17.9], [-8.63, 5.69, 18.03], [-7.14, 3.39, 18.17], [-10.12, 3.39, 18.17], [-11.5, 0.0, 18.87], [-5.75, 6.31, 19.63], [-8.66, 1.72, 19.93], [-11.5, 1.18, 20.1], [-8.56, 4.48, 20.51], [-11.49, 3.96, 20.61], [-8.45, 7.21, 21.1], [-8.58, 5.65, 21.76], [-7.25, 2.07, 22.93], [-9.96, 2.28, 22.36], [-11.49, 7.8, 22.59], [-10.06, 5.51, 22.55], [-7.17, 5.37, 22.66], [-8.81, 2.04, 23.62], [-9.23, 0.54, 24.29], [-5.69, 3.9, 24.3], [-8.98, 3.33, 24.69], [-9.64, 3.76, 44.25], [-7.73, 5.71, 44.34], [-7.73, 5.71, 41.45], [-9.64, 3.76, 41.42], [-9.65, 3.76, 38.56], [-7.73, 5.71, 38.56], [-7.73, 5.71, 35.68], [-9.65, 3.76, 35.68], [-9.65, 3.76, 32.8], [-7.73, 5.71, 32.8], [-7.78, 5.73, 29.92], [-9.65, 3.76, 29.89], [-9.5, 3.71, 26.96], [-7.65, 5.69, 26.98], [-5.81, 3.76, 44.25], [-3.89, 5.71, 44.34], [-3.89, 5.71, 41.45], [-5.81, 3.76, 41.42], [-5.81, 3.76, 38.56], [-3.89, 5.71, 38.56], [-3.89, 5.71, 35.68], [-5.81, 3.76, 35.68], [-5.81, 3.76, 32.8], [-3.89, 5.71, 32.8], [-3.85, 5.73, 29.91], [-5.81, 3.77, 30.13], [-5.82, 3.75, 27.55], [-3.98, 5.68, 26.95], [-1.97, 3.76, 44.25], [-0.06, 5.71, 44.34], [-0.06, 5.71, 41.45], [-1.97, 3.76, 41.42], [-1.98, 3.76, 38.56], [-0.06, 5.71, 38.56], [-0.06, 5.71, 35.68], [-1.98, 3.76, 35.68], [-1.98, 3.76, 32.8], [-0.06, 5.71, 32.8], [-0.06, 5.73, 29.74], [-1.97, 3.76, 29.88], [-2.11, 3.71, 26.94], [-0.05, 5.73, 26.69], [-9.64, 7.66, 44.25], [-7.73, 1.8, 44.34], [-7.73, 1.8, 41.45], [-9.64, 7.66, 41.42], [-9.65, 7.66, 38.56], [-7.73, 1.8, 38.56], [-7.73, 1.8, 35.68], [-9.65, 7.66, 35.68], [-9.65, 7.66, 32.8], [-7.73, 1.8, 32.8], [-7.77, 1.78, 29.96], [-9.66, 7.66, 29.9], [-9.54, 7.74, 26.54], [-7.61, 1.79, 27.19], [-5.81, 7.66, 44.25], [-3.89, 1.8, 44.34], [-3.89, 1.8, 41.45], [-5.81, 7.66, 41.42], [-5.81, 7.66, 38.56], [-3.89, 1.8, 38.56], [-3.89, 1.8, 35.68], [-5.81, 7.66, 35.68], [-5.81, 7.66, 32.8], [-3.89, 1.8, 32.8], [-3.86, 1.78, 29.95], [-5.81, 7.64, 30.02], [-5.81, 7.64, 27.27], [-4.01, 1.8, 27.15], [-1.97, 7.66, 44.25], [-0.06, 1.8, 44.34], [-0.06, 1.8, 41.45], [-1.97, 7.66, 41.42], [-1.98, 7.66, 38.56], [-0.06, 1.8, 38.56], [-0.06, 1.8, 35.68], [-1.98, 7.66, 35.68], [-1.98, 7.66, 32.8], [-0.06, 1.8, 32.8], [-0.06, 1.79, 29.74], [-1.96, 7.66, 29.89], [-2.06, 7.73, 26.52], [-0.06, 1.85, 26.82]], "relaxed_positions_A": [[-5.76, 6.04, 6.86], [-2.88, 5.35, 7.38], [-5.76, 1.01, 7.64], [-5.76, 7.21, 8.08], [-4.3, 3.78, 8.94], [-1.45, 3.78, 8.94], [-2.87, 1.48, 9.1], [-1.41, 6.94, 9.06], [-4.35, 6.94, 9.06], [-5.75, 3.59, 9.81], [-11.5, 2.08, 10.59], [-2.87, 5.32, 10.93], [-5.75, 4.79, 11.03], [-2.88, 0.26, 11.48], [-5.75, 7.52, 11.61], [-2.88, 2.97, 11.97], [-2.88, 1.45, 12.69], [-1.49, 5.88, 13.39], [-4.26, 5.88, 13.39], [-5.75, 3.57, 13.53], [-4.26, 1.27, 13.66], [-1.49, 1.27, 13.66], [-2.88, 5.69, 14.36], [-2.88, 4.16, 15.08], [-5.75, 7.44, 15.38], [-2.88, 6.9, 15.57], [-5.75, 2.36, 15.99], [-2.88, 1.83, 16.18], [-5.75, 5.1, 16.48], [-5.75, 3.57, 17.2], [-4.36, 0.19, 17.9], [-1.39, 0.19, 17.9], [-2.88, 5.69, 18.03], [-1.39, 3.39, 18.17], [-4.36, 3.39, 18.17], [-5.75, 0.0, 18.87], [-11.5, 6.27, 19.55], [-2.85, 1.73, 19.95], [-5.76, 1.2, 20.09], [-2.94, 4.47, 20.49], [-5.75, 3.93, 20.63], [-3.05, 7.2, 21.02], [-2.92, 5.66, 21.72], [-1.53, 2.29, 22.35], [-4.25, 2.09, 22.8], [-5.76, 7.69, 22.39], [-4.33, 5.39, 22.63], [-1.44, 5.53, 22.5], [-2.72, 2.04, 23.56], [-2.35, 0.54, 24.23], [-0.02, 4.01, 24.1], [-2.61, 3.34, 24.63], [-0.0, 6.04, 6.86], [-8.63, 5.35, 7.38], [-0.01, 1.01, 7.64], [-0.0, 7.21, 8.08], [-10.06, 3.78, 8.94], [-7.2, 3.78, 8.94], [-8.63, 1.48, 9.1], [-7.16, 6.94, 9.06], [-10.1, 6.94, 9.06], [-0.0, 3.59, 9.81], [-5.75, 2.08, 10.59], [-8.63, 5.32, 10.93], [-0.0, 4.79, 11.03], [-8.63, 0.26, 11.48], [-11.5, 7.52, 11.61], [-8.63, 2.97, 11.97], [-8.63, 1.45, 12.69], [-7.24, 5.88, 13.39], [-10.02, 5.88, 13.39], [-11.5, 3.57, 13.53], [-10.02, 1.27, 13.66], [-7.24, 1.27, 13.66], [-8.63, 5.69, 14.36], [-8.63, 4.16, 15.08], [-11.5, 7.44, 15.38], [-8.63, 6.9, 15.57], [-11.5, 2.36, 15.99], [-8.63, 1.83, 16.18], [-11.5, 5.1, 16.48], [-11.5, 3.57, 17.2], [-10.12, 0.19, 17.9], [-7.14, 0.19, 17.9], [-8.63, 5.69, 18.03], [-7.14, 3.39, 18.17], [-10.12, 3.39, 18.17], [-11.5, 0.0, 18.87], [-5.75, 6.29, 19.6], [-8.66, 1.72, 19.95], [-11.5, 1.17, 20.1], [-8.56, 4.47, 20.5], [-11.5, 3.96, 20.62], [-8.45, 7.2, 21.06], [-8.58, 5.65, 21.74], [-7.26, 2.08, 22.89], [-9.96, 2.29, 22.34], [-11.5, 7.81, 22.59], [-10.06, 5.52, 22.51], [-7.17, 5.37, 22.65], [-8.81, 2.05, 23.59], [-9.22, 0.54, 24.26], [-5.7, 3.91, 24.3], [-8.98, 3.34, 24.66], [-9.64, 3.77, 44.2], [-7.72, 5.72, 44.29], [-7.72, 5.72, 41.4], [-9.64, 3.77, 41.37], [-9.64, 3.77, 38.52], [-7.73, 5.72, 38.52], [-7.73, 5.72, 35.64], [-9.64, 3.77, 35.64], [-9.64, 3.77, 32.76], [-7.73, 5.72, 32.76], [-7.78, 5.75, 29.89], [-9.65, 3.78, 29.83], [-9.5, 3.73, 26.94], [-7.64, 5.71, 26.9], [-5.81, 3.77, 44.2], [-3.89, 5.72, 44.29], [-3.89, 5.72, 41.4], [-5.81, 3.77, 41.37], [-5.81, 3.77, 38.52], [-3.89, 5.72, 38.52], [-3.89, 5.72, 35.64], [-5.81, 3.77, 35.64], [-5.81, 3.77, 32.76], [-3.89, 5.72, 32.76], [-3.84, 5.75, 29.89], [-5.81, 3.78, 30.08], [-5.82, 3.77, 27.52], [-3.98, 5.7, 26.87], [-1.97, 3.77, 44.2], [-0.05, 5.72, 44.29], [-0.05, 5.72, 41.4], [-1.97, 3.77, 41.37], [-1.98, 3.77, 38.52], [-0.06, 5.72, 38.52], [-0.06, 5.72, 35.64], [-1.98, 3.77, 35.64], [-1.98, 3.77, 32.76], [-0.06, 5.72, 32.76], [-0.06, 5.74, 29.73], [-1.97, 3.78, 29.82], [-2.11, 3.73, 26.92], [-0.05, 5.74, 26.68], [-9.64, 7.67, 44.2], [-7.72, 1.82, 44.29], [-7.72, 1.82, 41.4], [-9.64, 7.68, 41.37], [-9.64, 7.67, 38.52], [-7.73, 1.82, 38.52], [-7.73, 1.82, 35.64], [-9.64, 7.67, 35.64], [-9.64, 7.67, 32.76], [-7.73, 1.82, 32.76], [-7.76, 1.79, 29.92], [-9.66, 7.67, 29.81], [-9.54, 7.75, 26.51], [-7.61, 1.81, 27.11], [-5.81, 7.67, 44.2], [-3.89, 1.82, 44.29], [-3.89, 1.82, 41.4], [-5.81, 7.68, 41.37], [-5.81, 7.67, 38.52], [-3.89, 1.82, 38.52], [-3.89, 1.82, 35.64], [-5.81, 7.67, 35.64], [-5.81, 7.67, 32.76], [-3.89, 1.82, 32.76], [-3.86, 1.79, 29.91], [-5.81, 7.65, 29.96], [-5.81, 7.66, 27.23], [-4.02, 1.82, 27.07], [-1.97, 7.67, 44.2], [-0.05, 1.82, 44.29], [-0.05, 1.82, 41.4], [-1.97, 7.68, 41.37], [-1.98, 7.67, 38.52], [-0.06, 1.82, 38.52], [-0.06, 1.82, 35.64], [-1.98, 7.67, 35.64], [-1.98, 7.67, 32.76], [-0.06, 1.82, 32.76], [-0.06, 1.8, 29.72], [-1.96, 7.67, 29.79], [-2.07, 7.75, 26.5], [-0.06, 1.87, 26.77]], "largest_force_eV_per_A": 0.068}, "notes_on_the_results": {"warnings": ["In the slab of CaS, the elements' potentials have shifted from the bulk's by amounts that differ by 0.31 eV, and their mean places its edges."]}, "run_times": ["structure search with the learned potential PET-MAD and D3 (188 atoms): 303 s on 16 vCPUs (AMD EPYC).", "r²SCAN+rVV10 potentials and edges of a bulk crystal in our DFT code, 2 runs (2 to 13 atoms): 4 to 8 s each on 16 vCPUs (AMD EPYC).", "HSE06 band edges of a bulk crystal in our DFT code, 2 runs (2 to 13 atoms): 10 to 15 s each on 16 vCPUs (AMD EPYC, Intel Xeon).", "r²SCAN+rVV10 relaxation of a slab in our DFT code, 3 runs (84 to 188 atoms): 49 to 704 s each on 16 vCPUs (AMD EPYC, Intel Xeon).", "r²SCAN+rVV10 single point of a slab in our DFT code, 3 runs (84 to 188 atoms): 106 to 298 s each on 16 vCPUs (Intel Xeon)."]}